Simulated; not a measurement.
{"formula": "V2S3", "space_group": "P2_1/c", "property": "Bader charges", "method": {"name": "r²SCAN, with Bader's analysis of the density", "program": "our DFT code", "known_error": "In our tests on over 100 crystals, our DFT code's and VASP's mean charges of an element differed by 0.01 e in the median, and by about 0.3 e at most, in perchlorates, where our DFT code's match a calculation with all the electrons."}, "notes": ["A Bader charge is not an oxidation state: in a salt it's usually smaller, and in an alloy it also counts how the atoms share the space.", "Our own script averages the atoms' charges, and gives any maximum of the density on a bond between two like atoms of a non-metal or metalloid to those atoms.", "Electrons between the atoms, as in an electride, count as an atom's unless the density has a maximum there.", "The remaining notes are on the crystal's structure and ground state.", "Without a U, r²SCAN can turn an insulating sulfide or selenide with moments into a metal, as r²SCAN did GaV₄S₈ in our tests, though most such metals had no gap in HSE06 either.", "r²SCAN can give a metal moments that are too large, or that the real one lacks, and can choose the wrong order.", "r²SCAN's large moments on V made several metals' volumes over 5% too large in our tests."], "caution": "The crystal's structure or ground state is in some doubt; see the notes after the results.", "structure": {"cell": {"a": 5.995, "b": 10.081, "c": 11.4, "beta": 90.04}, "sites": [["V", "4e", 0.2316, 0.0828, 0.4886], ["V", "4e", 0.2362, 0.7466, 0.4986], ["V", "4e", 0.2426, 0.0761, 0.008], ["V", "4e", 0.261, 0.0838, 0.7468], ["S", "4e", 0.0755, 0.586, 0.8722], ["S", "4e", 0.0861, 0.2441, 0.8743], ["S", "4e", 0.0872, 0.5817, 0.3725], ["S", "4e", 0.4121, 0.5797, 0.1151], ["S", "4e", 0.4168, 0.247, 0.6156], ["S", "4e", 0.4214, 0.5863, 0.6225]], "relaxed_in": "r²SCAN", "starting_structure": "a guess, made by putting other elements into another crystal's structure, and relaxing or resizing it with learned potentials"}, "values": {"mean_charges_e": {"V": 1.51, "S": -1.01}, "mean_basin_volumes_Å3": {"V": 9.4, "S": 22.4}}, "ground_state": {"method": "r²SCAN", "program": "our DFT code", "energy_above_hull_meV_per_atom": 18, "magnetic_order": "antiferromagnetic", "kind_of_order_is_decided_in_this_method": false}, "notes_on_the_results": {"notes": ["The remaining notes are on the crystal's structure and ground state.", "The crystal's relaxation began in space group P-31c with 20 atoms in the primitive cell, and didn't keep that symmetry.", "The magnetic order is undecided, since the states that were compared may fill their orbitals differently.", "Against the structure on which the magnetic orders were first compared, the lowest one's relaxation strains the crystal by up to 3.4% and shifts atoms by up to 0.17 Å."]}, "run_times": {"this_property": ["Our DFT code, r²SCAN single point with Bader charges (80 atoms, 80 k-points, spin-polarised): 9.1 min on 16 vCPUs (AMD EPYC)."]}}